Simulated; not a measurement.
{"formula": "Sc3TaO7", "space_group": "Cmcm", "property": "band gap", "method": {"name": "HSE06, without phonons or spin–orbit coupling, but for the values that name the coupling", "program": "dft"}, "notes": ["The change that spin–orbit coupling makes to the gap is from HSE06 made self-consistent with it.", "Coordinates of k are in the reciprocal axes of the conventional cell."], "structure": {"cell": {"a": 7.063, "b": 9.992, "c": 7.141}, "sites": [["Sc", "4a", 0, 0, 0], ["Sc", "8g", 0.2309, 0.2644, 0.25], ["Ta", "4b", 0, 0.5, 0], ["O", "4c", 0, 0.1425, 0.25], ["O", "4c", 0, 0.4186, 0.25], ["O", "4c", 0, 0.8724, 0.25], ["O", "16h", 0.2055, 0.3725, 0.5392]], "relaxed_in": "r²SCAN", "starting_structure": "a guess, made by putting other elements into another crystal's structure, and relaxing or resizing it with learned potentials"}, "values": {"band_gap_eV": 4.73, "gap_type": "direct", "valence_top_at": "zone-boundary point k = (0, 1, 0)", "conduction_bottom_at": "zone-boundary point k = (0, 1, 0)", "least_direct_gap_eV": 4.73, "band_gap_with_spin_orbit_eV": 4.71, "least_direct_gap_with_spin_orbit_eV": 4.71}, "ground_state": {"method": "r²SCAN", "program": "dft", "energy_above_hull_meV_per_atom": 108, "band_gap_eV": 3.65, "band_gap_with_spin_orbit_eV": 3.62, "magnetic_order": "none"}, "notes_on_the_results": {"notes": ["The remaining notes are on the crystal's structure and ground state.", "Another structure of this formula, one built by analogy with a form of Y₃TaO₇, in space group C222_1, lies 13 meV per atom below the crystal."], "on_the_method": {"known_error": "In our tests on 35 oxides of early transition metals to which it gave over 4 eV, HSE06's gap was always wider than the measured one, mostly an edge of absorption, by 1.0 eV on average."}}, "run_times": {"this_property": ["HSE06 single point with band energies, 2 runs (22 atoms, 3×3×3 k-mesh): 25 s (bands at 1 k-point) and 27 s (bands at 6 k-points) on 16 vCPUs (AMD EPYC).", "HSE06+SOC single point with band energies (22 atoms, 3×3×3 k-mesh, bands at 1 k-point): 1.8 min on 32 vCPUs (AMD EPYC).", "Together these used 73 vCPU-minutes."]}}